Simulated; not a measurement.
{"material": "Fm-3m Pt(100) on P4₃2₁2 Cu₂S(101)", "family": "metals on semiconductors and insulators", "design": {"substrate": "Cu2S", "film": "Pt", "fit": 1}, "method": "One abrupt interface between two stoichiometric slabs in vacuum, at 0 K, with the film strained to the substrate. Each crystal was relaxed beforehand in r²SCAN+rVV10 in VASP. The learned potential PET-MAD ranked its faces and endings, and with D3 chose the arrangement, and but for a ferromagnet set the film's thinning and inner displacements and each slab's far face, which DFT holds as they are. r²SCAN+rVV10 in our DFT code (PAW, 480 eV, dipole correction) relaxed up to 6 Å on each side of the interface, and the same atoms of each slab alone, for up to three pairs of endings. The values are those of the pair with the highest work of separation less what its two cuts cost in the potential. Band edges are those of the unstrained bulk crystals in HSE06, plus any spin–orbit shift from r²SCAN in VASP, lined up by the atoms' potentials in each slab's middle, and followed to the interface along any field there.", "check_against_measurements": {"summary": "The barriers were compared with published measurements on 249 pairs, whatever face was measured and with a pair's two barriers related by its measured gap, and were 0.45 eV off for electrons and 0.53 for holes (root mean square), with the largest misses on wide gaps. Their differences between two substrates under one metal beat predicting none, though for electrons only narrowly without the gaps of over 5 eV, but those between two metals on one substrate didn't: they were 0.44 eV off against 0.38, though 70% of those measured at 0.2 eV or more had the right sign. The works were compared with those of 62 pairs, mostly from liquid drops on ceramics or glass and then raised by 28% (the median by which the solid metals' calculated surface energies exceed their liquids' measured surface tensions), and were 0.76 J/m² too high on average, most of all on nitrides, SiC and diamond, and their differences were worse than predicting none (1.04 against 0.54 J/m²). The dipole is unchecked. Where two metals' barriers were calculated to differ by 0.65 eV or more, the measured difference was typically a third of that, so a ranking of metals is the calculation's, and may not hold in real contacts. The 25 electron barriers that were calculated at 0.6 eV or less, with 1.5 eV or more for holes, were 0.5 eV too low on average. About a fifth of the library was added after this comparison: most of its magnets, ordered alloys and semimetals, every crystal of over 24 atoms, and those with Pr, Nd or a noble gas. Eleven electron barriers with those metals, seven of them Cr's, were then 0.77 eV off, or 0.43 without Cr on BN, which was 2.2 eV too low. Three more were stopped unfinished.", "properties": {"electron barrier": {"bar": "missed, with an error in a change of substrate of 0.63 eV, against a bar of 0.40 and 1.31 for predicting no change", "least_change_taken_as_resolved": "0.65 eV"}, "hole barrier": {"bar": "missed, with an error in a change of substrate of 0.80 eV, against a bar of 0.40 and 1.71 for predicting no change", "least_change_taken_as_resolved": "0.8 eV"}}, "failed": {"a barrier's change between two metals on one substrate": "an error of 0.44 eV, against a bar of 0.40 and 0.38 for predicting no change", "work of separation": "an error in a change of 1.04 J/m², against a bar of 0.45 and 0.54 for predicting no change"}}, "warnings": ["Nothing tests whether the two crystals would react, or whether this interface could be grown. Other faces, endings or oxygen contents can give very different values."], "caution": "Some of these results are doubtful; see the notes after them.", "substrate": {"formula": "Cu2S", "space_group": "P4_32_12", "lattice_lengths_A": [3.968, 3.968, 11.116], "face": "(101)", "cells_in_the_ending": 1, "outer_planes_before_relaxing": "Cu, S at 0.9 Å, Cu at 1.2 Å, Cu₂ at 1.6 Å", "hse06_gap_eV": 1.32, "spin_orbit_coupling_included": true, "bare_ionisation_energy_eV": 5.53, "bare_electron_affinity_eV": 4.21}, "film": {"formula": "Pt", "space_group": "Fm-3m", "lattice_lengths_A": [3.935, 3.935, 3.935], "face": "(100)", "cells_in_the_ending": 1, "outer_planes_before_relaxing": "Pt, Pt at 2.0 Å", "bare_work_function_eV": 5.8}, "fit": "6 cells of Pt(100) on 1 of Cu₂S(101), with [001] along [010], in 46.8 Å² and 108 atoms; the film is strained by +0.8% and +0.0% in the plane and −0.6% along its normal", "values": {"electron_barrier_eV": 0.7, "hole_barrier_eV": 0.62, "work_of_separation_J_per_m2": 2.82, "shortest_distance_across_A": 2.28, "interface_dipole_eV": 0.89}, "standard_errors": {"electron_barrier_eV": 0.2, "hole_barrier_eV": 0.2}, "definitions": {"electron_barrier_eV": "The substrate's conduction edge less the Fermi level.", "hole_barrier_eV": "The Fermi level less the substrate's valence edge.", "work_of_separation_J_per_m2": "The energy to part the interface into two relaxed slabs, with the film still strained.", "shortest_distance_across_A": "The shortest distance between an atom of the substrate and one of the film.", "interface_dipole_eV": "How far joining raises the film's levels against the substrate's, from where a common vacuum level puts them.", "standard_errors": "Rough allowances for tied endings, a field in a slab or charge in r²SCAN's bands. They aren't statistical, and leave out the method's own error."}, "search": ["the learned potential PET-MAD, with D3's dispersion, relaxed 32 placings, and has a work of separation of 2.75 J/m² for this one", "Cu₂S ends, before relaxing and in one cell of its face, in Cu, S at 0.9 Å, Cu at 1.2 Å, Cu₂ at 1.6 Å"], "other_endings": [], "bonding": "shortest distance across 2.28 Å (Pt–S, the film's atom first); contacts within 1.17 times their covalent radii and 0.7 Å of both atoms' shortest: Pt–S 4.3 per nm² at 2.28–2.31 Å, Pt–Cu 40.6 per nm² at 2.54–2.92 Å", "structure": {"cell_A": [[3.968, 0.0, 0.0], [0.0, 11.803, 0.0], [0.0, 0.0, 46.08]], "symbols": "Cu S Cu Cu Cu S S Cu Cu Cu S Cu Cu S Cu Cu Cu S S Cu Cu Cu S Cu Cu S Cu Cu Cu S S Cu Cu Cu S Cu Cu S Cu Cu Cu S S Cu Cu Cu S Cu Cu S Cu Cu Cu S S Cu Cu Cu S Cu Cu S Cu Cu Cu S S Cu Cu Cu S Cu Pt Pt Pt Pt Pt Pt Pt Pt Pt Pt Pt Pt Pt Pt Pt Pt Pt Pt Pt Pt Pt Pt Pt Pt Pt Pt Pt Pt Pt Pt Pt Pt Pt Pt Pt Pt", "substrate_atoms": 72, "positions_from_the_learned_potential_A": [[0.33, 9.28, 7.02], [2.31, 8.39, 6.63], [2.37, 1.16, 7.93], [2.31, 10.47, 7.81], [3.38, 7.19, 8.08], [0.28, 11.8, 7.62], [1.91, 3.26, 8.41], [3.88, 4.15, 8.9], [1.49, 8.33, 9.17], [0.45, 1.54, 9.47], [0.52, 6.28, 9.68], [0.3, 10.56, 9.56], [2.54, 5.67, 10.53], [2.29, 9.86, 10.63], [2.27, 3.01, 10.63], [3.64, 8.0, 11.03], [1.63, 0.18, 11.33], [3.65, 1.33, 11.57], [1.97, 4.51, 12.4], [0.01, 5.6, 12.71], [1.33, 9.55, 12.71], [0.65, 2.77, 13.03], [0.01, 7.8, 13.33], [3.96, 11.73, 13.35], [1.98, 7.15, 14.27], [1.99, 11.09, 14.29], [2.64, 4.32, 14.59], [3.32, 9.34, 14.91], [1.99, 1.48, 14.91], [3.96, 2.57, 15.22], [1.97, 5.85, 16.14], [1.33, 10.88, 16.45], [0.01, 6.94, 16.45], [0.65, 4.1, 16.76], [0.01, 9.13, 17.07], [3.96, 1.27, 17.09], [1.98, 8.49, 18.0], [1.99, 0.62, 18.02], [2.64, 5.65, 18.33], [1.99, 2.81, 18.64], [3.32, 10.67, 18.64], [3.96, 3.9, 18.96], [1.97, 7.18, 19.87], [0.01, 8.27, 20.19], [1.33, 0.41, 20.19], [0.65, 5.43, 20.5], [0.01, 10.47, 20.81], [3.96, 2.6, 20.83], [1.98, 9.82, 21.74], [1.99, 1.95, 21.76], [2.64, 6.99, 22.07], [1.99, 4.15, 22.38], [3.32, 0.2, 22.38], [3.96, 5.24, 22.7], [2.23, 8.61, 23.55], [0.15, 9.39, 24.6], [1.6, 2.11, 24.1], [0.71, 6.97, 23.94], [0.29, 0.1, 24.37], [0.41, 4.33, 24.91], [2.31, 11.24, 25.22], [2.37, 3.53, 25.72], [2.76, 7.57, 25.9], [3.54, 1.67, 25.79], [3.56, 5.95, 28.04], [0.67, 6.36, 26.15], [1.48, 9.55, 26.56], [1.74, 4.1, 27.85], [3.62, 9.62, 28.0], [1.6, 7.76, 28.07], [0.48, 1.28, 27.88], [1.83, 11.38, 27.76], [1.64, 3.92, 39.45], [3.63, 3.92, 37.55], [1.64, 3.92, 35.6], [3.62, 3.89, 33.66], [1.64, 3.9, 31.69], [3.67, 3.95, 29.66], [1.64, 7.86, 39.45], [3.63, 7.86, 37.55], [1.64, 7.86, 35.6], [3.62, 7.87, 33.66], [1.64, 7.84, 31.76], [3.62, 7.82, 29.85], [3.63, 5.89, 39.45], [1.64, 5.89, 37.55], [3.63, 5.89, 35.6], [1.64, 5.88, 33.67], [3.64, 5.85, 31.74], [1.66, 5.86, 29.77], [1.64, 11.79, 39.45], [3.63, 11.79, 37.55], [1.64, 11.79, 35.6], [3.62, 0.01, 33.64], [1.64, 0.04, 31.64], [3.59, 11.8, 29.6], [3.63, 9.83, 39.45], [1.64, 9.82, 37.55], [3.63, 9.83, 35.6], [1.64, 9.86, 33.64], [3.63, 9.9, 31.68], [1.64, 9.78, 29.8], [3.63, 1.96, 39.45], [1.64, 1.96, 37.55], [3.63, 1.96, 35.6], [1.63, 1.95, 33.63], [3.59, 1.97, 31.63], [1.69, 2.09, 29.63]], "relaxed_positions_A": [[0.33, 9.28, 7.02], [2.31, 8.39, 6.63], [2.37, 1.16, 7.93], [2.31, 10.47, 7.81], [3.38, 7.19, 8.08], [0.28, 11.8, 7.62], [1.91, 3.26, 8.41], [3.88, 4.15, 8.9], [1.49, 8.33, 9.17], [0.45, 1.54, 9.47], [0.52, 6.28, 9.68], [0.3, 10.56, 9.56], [2.54, 5.67, 10.53], [2.29, 9.86, 10.63], [2.27, 3.01, 10.63], [3.64, 8.0, 11.03], [1.63, 0.18, 11.33], [3.65, 1.33, 11.57], [1.97, 4.51, 12.4], [0.01, 5.6, 12.71], [1.33, 9.55, 12.71], [0.65, 2.77, 13.03], [0.01, 7.8, 13.33], [3.96, 11.73, 13.35], [1.98, 7.15, 14.27], [1.99, 11.09, 14.29], [2.64, 4.32, 14.59], [3.32, 9.34, 14.91], [1.99, 1.48, 14.91], [3.96, 2.57, 15.22], [1.97, 5.85, 16.14], [1.33, 10.88, 16.45], [0.01, 6.94, 16.45], [0.65, 4.1, 16.76], [0.01, 9.13, 17.07], [3.96, 1.27, 17.09], [1.98, 8.49, 18.0], [1.99, 0.62, 18.02], [2.64, 5.65, 18.33], [1.99, 2.81, 18.64], [3.32, 10.67, 18.64], [3.96, 3.9, 18.96], [1.97, 7.18, 19.87], [0.01, 8.27, 20.19], [1.33, 0.41, 20.19], [0.65, 5.43, 20.5], [0.01, 10.47, 20.81], [3.96, 2.6, 20.83], [1.98, 9.82, 21.74], [1.99, 1.95, 21.76], [2.64, 6.99, 22.07], [1.99, 4.15, 22.38], [3.32, 0.2, 22.38], [3.96, 5.24, 22.7], [2.26, 8.62, 23.57], [0.19, 9.46, 24.58], [1.59, 2.09, 24.11], [0.67, 7.03, 23.9], [0.26, 0.08, 24.39], [0.39, 4.27, 24.89], [2.27, 11.26, 25.24], [2.35, 3.51, 25.75], [2.63, 7.45, 25.82], [3.53, 1.66, 25.82], [3.59, 5.93, 28.05], [0.57, 6.32, 26.09], [1.49, 9.51, 26.57], [1.75, 4.08, 27.9], [3.65, 9.63, 28.02], [1.64, 7.76, 28.08], [0.53, 1.26, 27.89], [1.86, 11.36, 27.76], [1.65, 3.94, 39.44], [3.64, 3.94, 37.54], [1.65, 3.94, 35.6], [3.63, 3.91, 33.67], [1.65, 3.92, 31.72], [3.68, 3.96, 29.72], [1.65, 7.88, 39.44], [3.64, 7.88, 37.54], [1.65, 7.88, 35.6], [3.64, 7.89, 33.67], [1.66, 7.87, 31.78], [3.64, 7.83, 29.85], [3.64, 5.91, 39.44], [1.65, 5.91, 37.54], [3.64, 5.91, 35.6], [1.66, 5.89, 33.68], [3.65, 5.88, 31.77], [1.67, 5.87, 29.79], [1.65, 11.81, 39.44], [3.64, 11.81, 37.54], [1.65, 11.81, 35.6], [3.64, 0.03, 33.66], [1.66, 0.05, 31.66], [3.61, 11.8, 29.6], [3.64, 9.84, 39.44], [1.65, 9.84, 37.54], [3.64, 9.84, 35.6], [1.65, 9.88, 33.65], [3.65, 9.91, 31.71], [1.67, 9.79, 29.82], [3.64, 1.97, 39.44], [1.65, 1.97, 37.54], [3.64, 1.97, 35.6], [1.64, 1.96, 33.65], [3.62, 1.97, 31.66], [1.72, 2.09, 29.65]], "largest_force_eV_per_A": 0.013}, "notes_on_the_results": {"known_limit": "The crystals have begun to react or mix, which the values include, where atoms have lost at least half of their shortest bonds to their own crystal and are bonded to the other: 2 Cu of Cu₂S (from S to Pt) and 1 S of Cu₂S (from Cu to Pt). Against measurements of liquid metals on crystals with a gap, this method's works of separation did worse than predicting no change. They are those of ideal, clean faces, and can be many times the measured ones, above all on diamond, SiC and nitrides.", "warnings": ["The Fermi level has reached r²SCAN's own valence band, whose carriers hold it back, so the barriers are less sure. The edges are read just behind the relaxed atoms.", "The interface has rearranged, moving an atom of Cu in Cu₂S by 2.6 Å. The work includes that, and another search could end elsewhere."]}, "run_times": ["structure search with the learned potential PET-MAD and D3 (108 atoms): 372 s on 16 vCPUs (AMD EPYC).", "r²SCAN+rVV10 potentials and edges of a bulk crystal in our DFT code (12 atoms): 11 s on 16 vCPUs (Intel Xeon).", "HSE06 band edges of a bulk crystal in our DFT code (12 atoms): 13 s on 16 vCPUs (AMD EPYC).", "r²SCAN+rVV10 relaxation of a slab in our DFT code, 3 runs (36 to 108 atoms): 47 to 525 s each on 16 vCPUs (AMD EPYC, Intel Xeon).", "r²SCAN+rVV10 single point of a slab in our DFT code, 3 runs (36 to 108 atoms): 42 to 246 s each on 16 vCPUs (AMD EPYC)."]}